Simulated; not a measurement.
{"series": "Interstitials diffusing along the Σ5 (310)[001] symmetric tilt boundary of TiN (rock salt)", "what_changes": "the moving element", "about": "These values are gathered from the members' own records, and the series may have further members that aren't given here. A pair of members is compared in the methods that have both. The methods disagree on it if two put it in opposite orders, each by more than any stated margin, and it's otherwise too close to tell if one is within that margin. Signs are counted likewise. A percentage is null where the mean size is within the margin. Agreement between methods doesn't show that they're right.", "quantities": [{"quantity": "migration barrier in the easiest direction, in eV", "methods_and_checks": [{"for": ["H as an interstitial", "the N interstitial", "O as an interstitial, or on a site beside an interstitial N atom", "F as an interstitial, or on a site beside an interstitial N atom", "Al as an interstitial", "Cl as an interstitial", "the Ti interstitial", "Cu as an interstitial", "Ru as an interstitial"], "about": "r²SCAN forms and saddles in the DFT code, from a learned potential's search, with the other methods as single points on those structures, scaled to their own lattices. They're at 0 K, with one defect in a small periodic cell. Each migration barrier counts from the lowest state in its own cell, so a boundary that binds the mover can have a higher one than the crystal and still carry more. A migration barrier leaves out the cost of forming the defect. No antisites were sought. Too few measurements could be compared to pass or fail our migration barriers in conducting compounds. The mean error of r²SCAN was 1.56 eV for 3 loosely measured activation energies of guests in films of TiN (205% of their size, with all of ours too high). Such measurements disagree widely, and a film may have open gaps between its grains."}, {"for": ["Co as an interstitial"], "about": "r²SCAN forms and saddles in the DFT code, from a learned potential's search, with the other methods as single points on those structures, scaled to their own lattices. They're at 0 K, with one defect in a small periodic cell. Each migration barrier counts from the lowest state in its own cell, so a boundary that binds the mover can have a higher one than the crystal and still carry more. A migration barrier leaves out the cost of forming the defect. No antisites were sought. Too few measurements could be compared to pass or fail our migration barriers in conducting compounds. The mean error of r²SCAN was 1.56 eV for 3 loosely measured activation energies of guests in films of TiN (205% of their size, with all of ours too high). Such measurements disagree widely, and a film may have open gaps between its grains."}], "members": [{"member": "H as an interstitial", "r²SCAN": 1.34, "RPBE": 1.18}, {"member": "the N interstitial", "note": "The migration barrier in the easiest direction may be too high, as a route that might be lower wasn't finished.", "r²SCAN": 2.33, "RPBE": 2.06}, {"member": "O as an interstitial, or on a site beside an interstitial N atom", "r²SCAN": 2.7, "RPBE": 2.37}, {"member": "F as an interstitial, or on a site beside an interstitial N atom", "r²SCAN": 2.3, "RPBE": 1.98}, {"member": "Al as an interstitial", "note": "For Al as an interstitial, at the boundary: at its highest point along [1-30] the two sides have sheared by 0.5 Å, which one defect couldn't do to a wide boundary, so that barrier may depend on the cell's width.", "r²SCAN": 3.49, "RPBE": 3.21}, {"member": "Cl as an interstitial", "note": "At the boundary its lowest form is Cl on N and what that has displaced, which in r²SCAN is 1.93 eV under the lowest listed one with no antisite. In the perfect crystal its lowest form is Cl on N and what that has displaced, which in r²SCAN is 2.68 eV under the lowest listed one with no antisite. For Cl as an interstitial, at the boundary: its lowest form has an atom on another element's site, and might come apart. Such forms weren't sought systematically, so other cells may have one that was missed. In r²SCAN, at the relaxations' settings, it lies 1.89 eV under the lowest relaxed form with none, from which its barriers would be that much lower. For Cl as an interstitial, at the boundary: its route along [1-30] passes a form with an atom on another element's site, and such routes weren't sought systematically. For Cl as an interstitial, at the boundary: its lowest form also has N of the clean cell over 0.7 Å from any site, as when the guest pushes an atom aside or takes its place.", "r²SCAN": 3.12, "RPBE": 2.69}, {"member": "the Ti interstitial", "note": "For the Ti interstitial, at the boundary: in this narrow cell it can travel through its periodic image, by a closed row of displaced atoms or by leaving a part of itself behind, which is no lone defect's route. Such forms, and the hops whose proposed paths do so, were set aside. ", "r²SCAN": 2.28, "RPBE": 2.14}, {"member": "Co as an interstitial", "r²SCAN": 2.93, "RPBE": 2.71}, {"member": "Cu as an interstitial", "r²SCAN": 2.35, "RPBE": 2.25}, {"member": "Ru as an interstitial", "note": "For Ru as an interstitial, at the boundary: at its highest point along [1-30] the two sides have sheared by 0.5 Å, which one defect couldn't do to a wide boundary, so that barrier may depend on the cell's width.", "r²SCAN": 2.91, "RPBE": 2.83}], "agreement": {"margin": 0.05, "RPBE against r²SCAN": {"on_each_member's_sign": {"agree": 10, "disagree": 0}, "on_each_pair's_order": {"agree": 37, "disagree": 1, "too_close_to_tell": 7}, "mean_difference": -0.233, "mean_absolute_difference_as_percent_of_the_mean_size": 9.0, "mean_absolute_difference_in_changes_between_members_as_percent_of_their_mean_size": 19.9}}}, {"quantity": "segregation energy of the lowest state, in eV (negative where it's bound)", "methods_and_checks": [{"for": ["H as an interstitial", "the N interstitial", "O as an interstitial, or on a site beside an interstitial N atom", "F as an interstitial, or on a site beside an interstitial N atom"], "about": "r²SCAN forms and saddles in the DFT code, from a learned potential's search, with the other methods as single points on those structures, scaled to their own lattices. They're at 0 K, with one defect in a small periodic cell. Each migration barrier counts from the lowest state in its own cell, so a boundary that binds the mover can have a higher one than the crystal and still carry more. A migration barrier leaves out the cost of forming the defect. No antisites were sought. Too few measurements could be compared to pass or fail our migration barriers in conducting compounds. The mean error of r²SCAN was 1.56 eV for 3 loosely measured activation energies of guests in films of TiN (205% of their size, with all of ours too high). Such measurements disagree widely, and a film may have open gaps between its grains."}, {"for": ["Al as an interstitial", "Cl as an interstitial", "the Ti interstitial", "Cu as an interstitial", "Ru as an interstitial"], "about": "r²SCAN forms and saddles in the DFT code, from a learned potential's search, with the other methods as single points on those structures, scaled to their own lattices. They're at 0 K, with one defect in a small periodic cell. Each migration barrier counts from the lowest state in its own cell, so a boundary that binds the mover can have a higher one than the crystal and still carry more. A migration barrier leaves out the cost of forming the defect. No antisites were sought. Too few measurements could be compared to pass or fail our migration barriers in conducting compounds. The mean error of r²SCAN was 1.56 eV for 3 loosely measured activation energies of guests in films of TiN (205% of their size, with all of ours too high). Such measurements disagree widely, and a film may have open gaps between its grains. The perfect crystal's energy, from which a segregation energy counts, is corrected to a cell of 432 sites, by r²SCAN's change there, in every method. "}, {"for": ["Co as an interstitial"], "about": "r²SCAN forms and saddles in the DFT code, from a learned potential's search, with the other methods as single points on those structures, scaled to their own lattices. They're at 0 K, with one defect in a small periodic cell. Each migration barrier counts from the lowest state in its own cell, so a boundary that binds the mover can have a higher one than the crystal and still carry more. A migration barrier leaves out the cost of forming the defect. No antisites were sought. Too few measurements could be compared to pass or fail our migration barriers in conducting compounds. The mean error of r²SCAN was 1.56 eV for 3 loosely measured activation energies of guests in films of TiN (205% of their size, with all of ours too high). Such measurements disagree widely, and a film may have open gaps between its grains. The perfect crystal's energy, from which a segregation energy counts, is corrected to a cell of 432 sites, by r²SCAN's change there, in every method. "}], "members": [{"member": "H as an interstitial", "r²SCAN": -2.56, "RPBE": -2.32}, {"member": "the N interstitial", "note": "The migration barrier in the easiest direction may be too high, as a route that might be lower wasn't finished.", "r²SCAN": -4.13, "RPBE": -3.67}, {"member": "O as an interstitial, or on a site beside an interstitial N atom", "r²SCAN": -4.82, "RPBE": -4.42}, {"member": "F as an interstitial, or on a site beside an interstitial N atom", "r²SCAN": -5.39, "RPBE": -5.04}, {"member": "Al as an interstitial", "note": "For Al as an interstitial, at the boundary: at its highest point along [1-30] the two sides have sheared by 0.5 Å, which one defect couldn't do to a wide boundary, so that barrier may depend on the cell's width.", "r²SCAN": -6.61, "RPBE": -6.16}, {"member": "Cl as an interstitial", "note": "At the boundary its lowest form is Cl on N and what that has displaced, which in r²SCAN is 1.93 eV under the lowest listed one with no antisite. In the perfect crystal its lowest form is Cl on N and what that has displaced, which in r²SCAN is 2.68 eV under the lowest listed one with no antisite. For Cl as an interstitial, at the boundary: its lowest form has an atom on another element's site, and might come apart. Such forms weren't sought systematically, so other cells may have one that was missed. In r²SCAN, at the relaxations' settings, it lies 1.89 eV under the lowest relaxed form with none, from which its barriers would be that much lower. For Cl as an interstitial, at the boundary: its route along [1-30] passes a form with an atom on another element's site, and such routes weren't sought systematically. For Cl as an interstitial, at the boundary: its lowest form also has N of the clean cell over 0.7 Å from any site, as when the guest pushes an atom aside or takes its place. For Cl as an interstitial, in the perfect crystal: its lowest form has an atom on another element's site, and might come apart. Such forms weren't sought systematically, so other cells may have one that was missed. In r²SCAN, at the relaxations' settings, it lies 2.63 eV under the lowest relaxed form with none, from which its barriers would be that much lower. For Cl as an interstitial, in the perfect crystal: its route in any direction passes a form with an atom on another element's site, and such routes weren't sought systematically. For Cl as an interstitial, in the perfect crystal: its lowest form also has N of the clean cell over 0.7 Å from any site, as when the guest pushes an atom aside or takes its place.", "r²SCAN": -6.93, "RPBE": -6.34}, {"member": "the Ti interstitial", "note": "For the Ti interstitial, at the boundary: in this narrow cell it can travel through its periodic image, by a closed row of displaced atoms or by leaving a part of itself behind, which is no lone defect's route. Such forms, and the hops whose proposed paths do so, were set aside. ", "r²SCAN": -7.51, "RPBE": -7.09}, {"member": "Co as an interstitial", "r²SCAN": -5.24, "RPBE": -5.01}, {"member": "Cu as an interstitial", "r²SCAN": -5.65, "RPBE": -5.35}, {"member": "Ru as an interstitial", "note": "For Ru as an interstitial, at the boundary: at its highest point along [1-30] the two sides have sheared by 0.5 Å, which one defect couldn't do to a wide boundary, so that barrier may depend on the cell's width. For Ru as an interstitial, in the perfect crystal: its lowest form also has Ti of the clean cell over 0.7 Å from any site, as when the guest pushes an atom aside or takes its place.", "r²SCAN": -7.07, "RPBE": -6.57}], "agreement": {"margin": 0.05, "RPBE against r²SCAN": {"on_each_member's_sign": {"agree": 10, "disagree": 0}, "on_each_pair's_order": {"agree": 44, "disagree": 0, "too_close_to_tell": 1}, "mean_difference": 0.394, "mean_absolute_difference_as_percent_of_the_mean_size": 7.0, "mean_absolute_difference_in_changes_between_members_as_percent_of_their_mean_size": 7.7}}}, {"quantity": "migration barrier in the easiest direction less the perfect crystal's, in eV"}, {"quantity": "activation energy of that mover's dilute flux in the easiest direction less the perfect crystal's, in eV (with the segregation energy counted)", "methods_and_checks": [{"for": ["H as an interstitial", "the N interstitial", "O as an interstitial, or on a site beside an interstitial N atom", "F as an interstitial, or on a site beside an interstitial N atom"], "about": "r²SCAN forms and saddles in the DFT code, from a learned potential's search, with the other methods as single points on those structures, scaled to their own lattices. They're at 0 K, with one defect in a small periodic cell. Each migration barrier counts from the lowest state in its own cell, so a boundary that binds the mover can have a higher one than the crystal and still carry more. A migration barrier leaves out the cost of forming the defect. No antisites were sought. Too few measurements could be compared to pass or fail our migration barriers in conducting compounds. The mean error of r²SCAN was 1.56 eV for 3 loosely measured activation energies of guests in films of TiN (205% of their size, with all of ours too high). Such measurements disagree widely, and a film may have open gaps between its grains."}, {"for": ["Al as an interstitial", "Cl as an interstitial", "the Ti interstitial", "Cu as an interstitial", "Ru as an interstitial"], "about": "r²SCAN forms and saddles in the DFT code, from a learned potential's search, with the other methods as single points on those structures, scaled to their own lattices. They're at 0 K, with one defect in a small periodic cell. Each migration barrier counts from the lowest state in its own cell, so a boundary that binds the mover can have a higher one than the crystal and still carry more. A migration barrier leaves out the cost of forming the defect. No antisites were sought. Too few measurements could be compared to pass or fail our migration barriers in conducting compounds. The mean error of r²SCAN was 1.56 eV for 3 loosely measured activation energies of guests in films of TiN (205% of their size, with all of ours too high). Such measurements disagree widely, and a film may have open gaps between its grains. The perfect crystal's energy, from which a segregation energy counts, is corrected to a cell of 432 sites, by r²SCAN's change there, in every method. "}, {"for": ["Co as an interstitial"], "about": "r²SCAN forms and saddles in the DFT code, from a learned potential's search, with the other methods as single points on those structures, scaled to their own lattices. They're at 0 K, with one defect in a small periodic cell. Each migration barrier counts from the lowest state in its own cell, so a boundary that binds the mover can have a higher one than the crystal and still carry more. A migration barrier leaves out the cost of forming the defect. No antisites were sought. Too few measurements could be compared to pass or fail our migration barriers in conducting compounds. The mean error of r²SCAN was 1.56 eV for 3 loosely measured activation energies of guests in films of TiN (205% of their size, with all of ours too high). Such measurements disagree widely, and a film may have open gaps between its grains. The perfect crystal's energy, from which a segregation energy counts, is corrected to a cell of 432 sites, by r²SCAN's change there, in every method. "}], "members": [{"member": "H as an interstitial", "r²SCAN": -1.66, "RPBE": -1.51}, {"member": "the N interstitial", "note": "The migration barrier in the easiest direction may be too high, as a route that might be lower wasn't finished.", "r²SCAN": -3.05, "RPBE": -2.79}, {"member": "O as an interstitial, or on a site beside an interstitial N atom", "r²SCAN": -3.42, "RPBE": -3.15}, {"member": "F as an interstitial, or on a site beside an interstitial N atom", "r²SCAN": -4.23, "RPBE": -4.01}, {"member": "Al as an interstitial", "note": "For Al as an interstitial, at the boundary: at its highest point along [1-30] the two sides have sheared by 0.5 Å, which one defect couldn't do to a wide boundary, so that barrier may depend on the cell's width.", "r²SCAN": -5.02, "RPBE": -4.7}, {"member": "Cl as an interstitial", "note": "At the boundary its lowest form is Cl on N and what that has displaced, which in r²SCAN is 1.93 eV under the lowest listed one with no antisite. In the perfect crystal its lowest form is Cl on N and what that has displaced, which in r²SCAN is 2.68 eV under the lowest listed one with no antisite. For Cl as an interstitial, at the boundary: its lowest form has an atom on another element's site, and might come apart. Such forms weren't sought systematically, so other cells may have one that was missed. In r²SCAN, at the relaxations' settings, it lies 1.89 eV under the lowest relaxed form with none, from which its barriers would be that much lower. For Cl as an interstitial, at the boundary: its route along [1-30] passes a form with an atom on another element's site, and such routes weren't sought systematically. For Cl as an interstitial, at the boundary: its lowest form also has N of the clean cell over 0.7 Å from any site, as when the guest pushes an atom aside or takes its place. For Cl as an interstitial, in the perfect crystal: its lowest form has an atom on another element's site, and might come apart. Such forms weren't sought systematically, so other cells may have one that was missed. In r²SCAN, at the relaxations' settings, it lies 2.63 eV under the lowest relaxed form with none, from which its barriers would be that much lower. For Cl as an interstitial, in the perfect crystal: its route in any direction passes a form with an atom on another element's site, and such routes weren't sought systematically. For Cl as an interstitial, in the perfect crystal: its lowest form also has N of the clean cell over 0.7 Å from any site, as when the guest pushes an atom aside or takes its place.", "r²SCAN": -6.62, "RPBE": -6.23}, {"member": "the Ti interstitial", "note": "For the Ti interstitial, at the boundary: in this narrow cell it can travel through its periodic image, by a closed row of displaced atoms or by leaving a part of itself behind, which is no lone defect's route. Such forms, and the hops whose proposed paths do so, were set aside. ", "r²SCAN": -5.39, "RPBE": -5.11}, {"member": "Co as an interstitial", "r²SCAN": -3.45, "RPBE": -3.31}, {"member": "Cu as an interstitial", "r²SCAN": -4.51, "RPBE": -4.18}, {"member": "Ru as an interstitial", "note": "For Ru as an interstitial, at the boundary: at its highest point along [1-30] the two sides have sheared by 0.5 Å, which one defect couldn't do to a wide boundary, so that barrier may depend on the cell's width. For Ru as an interstitial, in the perfect crystal: its lowest form also has Ti of the clean cell over 0.7 Å from any site, as when the guest pushes an atom aside or takes its place.", "r²SCAN": -4.83, "RPBE": -4.41}], "agreement": {"margin": 0.05, "RPBE against r²SCAN": {"on_each_member's_sign": {"agree": 10, "disagree": 0}, "on_each_pair's_order": {"agree": 44, "disagree": 0, "too_close_to_tell": 1}, "mean_difference": 0.278, "mean_absolute_difference_as_percent_of_the_mean_size": 6.6, "mean_absolute_difference_in_changes_between_members_as_percent_of_their_mean_size": 6.7}}}]}